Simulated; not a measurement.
{"series": "Pairs of a vacancy of F with a defect on a site of F in fluorite-type CaF2, at the charge 0", "what_changes": "the partner", "about": "These values are gathered from the members' own records, and the series may have further members that aren't given here. A pair of members is compared in the methods that have both. The methods disagree on it if two put it in opposite orders, each by more than any stated margin, and it's otherwise too close to tell if one is within that margin. Signs are counted likewise. A percentage is null where the mean size is within the margin. Agreement between methods doesn't show that they're right.", "quantities": [{"quantity": "the relaxation volume, in Å³", "methods_and_checks": ["Plane-wave PAW DFT, from supercells' stresses, with each method on its own lattice. Against measurements, and as a share of their mean size, HSE06 missed the volumes of 12 dopants in Si, Ge, GaAs and diamond by 20% on average, the pressure shifts of 16 levels in Si, Ge, GaAs and InP by 19%, and the traceless dipoles of 6 defects in Si and diamond by 26%, with every clear sign right. Most of those levels' shifts are largely the band's own. No other host was checked, and so no oxide or nitride."], "members": [{"member": "O on a site of F", "HSE06": 1.2, "DD-r²SCAN": 1.3, "r²SCAN": 1.1}, {"member": "a vacancy of F", "HSE06": 2.7, "DD-r²SCAN": 2.9, "r²SCAN": 2.6}], "agreement": {"margin": 0.7, "all methods": {"on_each_member's_sign": {"agree": 2, "disagree": 0}, "on_each_pair's_order": {"agree": 1, "disagree": 0}}, "DD-r²SCAN against HSE06": {"on_each_member's_sign": {"agree": 2, "disagree": 0}, "on_each_pair's_order": {"agree": 1, "disagree": 0}, "mean_difference": 0.15, "mean_absolute_difference_as_percent_of_the_mean_size": 7.7, "mean_absolute_difference_in_changes_between_members_as_percent_of_their_mean_size": 6.7}, "r²SCAN against HSE06": {"on_each_member's_sign": {"agree": 2, "disagree": 0}, "on_each_pair's_order": {"agree": 1, "disagree": 0}, "mean_difference": -0.1, "mean_absolute_difference_as_percent_of_the_mean_size": 5.1, "mean_absolute_difference_in_changes_between_members_as_percent_of_their_mean_size": 0.0}}}]}